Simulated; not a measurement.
{"reaction": "CH3CH2OH + Si(OCH3)(OSiH3)3 → Si(OH)(OSiH3)3 + CH3CH2OCH3", "site": "Si(OCH3)(OSiH3)3 stands for a methoxy group. The surface is silica.", "what": "Exchange. It breaks H–O and C–O, and makes H–O and C–O.", "about": "In area-selective deposition, unwanted growth often starts at a few sites or flaws of the surface that should stay bare. This is one first reaction at such a site, of a precursor, a fragment of one, an inhibitor, a co-reactant or a by-product. The second reactant is a small molecule that stands for one site of a surface, and its other groups only cap the bonds that would go on into the solid. It's free in the gas, so it lacks the solid's stiffness, crowding and neighbouring sites, and a cap that bends round and binds can set a value or a trend. Each molecule is taken as a monomer, though some dimerise, as many of Al's do. The entropies and rates are those of two free molecules, so they don't give a chance of sticking to a surface. The reaction was listed by rule, so the same pair may react faster in another way, and its molecules may never have been made. A complex may be held by a cap, and needn't be the lowest. Formulas show which atoms were joined at the start, and no multiple bonds.", "method": {"program": "PySCF 2.15.1, in Gaussian basis sets with density fitting. Elements beyond Kr have scalar-relativistic core potentials, and lighter ones no relativity.", "search": "The learned potential OrbMol-v2 searched each molecule's shapes, conformers and spins. It sought the path from random guesses with the bonds half made, and by drawing the free molecules together, and followed each saddle down on both sides. Isomers of one complex are taken to interconvert freely.", "structures": "The lowest few forms of each molecule and the lowest path's saddles were relaxed in ωB97X-D3(BJ), in def2-TZVP with def2-SVP on C and H. So were that path's intermediates, and the reactants' complex and the deepest one where the potential binds them by over 34 kJ/mol, in one whole spin. That functional also gave the harmonic vibrations (by finite differences), the dipoles, the Mayer bond orders and the Hirshfeld charges, whose free atoms are spherical, spin-restricted Hartree–Fock ones.", "energies": "Single points on those structures in def2-TZVPD, with no counterpoise correction. ωB97M-V is the main method, and each molecule has the spin that is lowest in it. Open shells are unrestricted, and so is a singlet saddle, pair's complex or molecule with a partly filled d shell, where ωB97X-D3(BJ) finds that lower. Those states were tested for stability only in that functional, from which the others start. The d⁰ molecules of Cr, Ru and Os were tested too, unless a doubt says otherwise, but are taken as open shells only where all four functionals prefer that by 8 kJ/mol or more, since exact exchange favours it. Other singlet molecules are restricted and untested. r²SCAN has no exact exchange, and usually puts barriers too low. Spin–orbit coupling is left out, but for the levels of free O, OH and halogen atoms, which are from separate first-order PBE0 runs in our DFT code.", "CCSD(T)": "On restricted Hartree–Fock orbitals with a frozen core, in def2-TZVPP, plus MP2's change on going to def2-QZVPP. It isn't extrapolated to a complete basis. Transition metals' outer s and p shells, and the d shells of Ga to Br and In to I, are correlated in these valence bases with no counterpoise correction, which overbinds their saddles and complexes (by up to 26 kJ/mol, or 39%, in a few tests in MP2).", "thermal_terms": "Ideal gases at 1 bar, of rigid rotors with unscaled harmonic vibrations, each in one conformer. The entropy of modes under about 100 cm⁻¹ is damped by Grimme's formula. All the methods share these terms.", "rates": "Transition-state theory from the free reactants over each saddle, with Eckart's tunnelling. That is in series with their meeting, as hard spheres 5 Å across, and with the products' parting, by detailed balance with such a meeting (or for a single product, with its falling apart at kT/h). They're forward rates, in the limit of high pressure, with any complex in a steady state. An error of 10 kJ/mol changes one eightfold at 300 °C. The shared entropies' error can be tenfold too, and isn't in the spread."}, "known_errors": ["Against measurements on small molecules, ωB97M-V missed three of our five marks. Its reaction enthalpies are off by 7 kJ/mol on average (8%) in 27 cases with no transition metal, which passed, and by 20 (24%) in 14 with one, which missed. Its 16 rates of abstraction are off threefold on average, which passed. Its 12 other rates are off twentyfold, and their changes between like cases by 106%, which missed. The worst are its only two of transition metals: Ti(NMe2)4 with NH3 is ten million times too slow, for no known reason, and Fe(CO)4 with H2, which changes spin, 20,000 times too fast. Its 20 activation energies are off by 7 kJ/mol (42%), which missed. In that order CCSD(T), which lacks that Ti case, is off by 6%, 16%, elevenfold, eightfold and 21%. Four more cases have no calculated rate. Nearly all the rates are of silanes and germanes, and none is of Mo, W, Ru, Rh or Ir, nor of an exchange between centres, a silylation, an addition to an oxo or a transfer of O.", "In 47 random cases with a rate, most of them small, a separate search from other random starts gave one over ten times higher in 1 (2%), by 300,000 times, and over ten times lower in 2.", "DFT refines only the potential's lowest saddle for a stage, unless that fails. ", "No site's model was checked against a measurement on a surface. So a small difference between two sites may be chance."], "molecules": {"CH3CH2OH": {"spin": "singlet", "reacting_bonds": ["H–O 0.96 Å, order 0.98"], "dipole_D": 1.66, "symmetry_number": 1}, "Si(OCH3)(OSiH3)3": {"spin": "singlet", "reacting_bonds": ["C–O 1.42 Å, order 0.87"], "charges_e": ["C -0.02"], "dipole_D": 1.13, "symmetry_number": 1}, "Si(OH)(OSiH3)3": {"spin": "singlet", "reacting_bonds": ["H–O 0.96 Å, order 0.93"], "dipole_D": 0.85, "symmetry_number": 1}, "CH3CH2OCH3": {"spin": "singlet", "reacting_bonds": ["C–O 1.41 Å, order 0.94"], "charges_e": ["C -0.04"], "dipole_D": 1.3, "symmetry_number": 1}}, "reaction_enthalpy_at_298_K_kJ_mol": {"ωB97M-V": -16.3, "PW6B95-D3(BJ)": -15.7, "PBE0-D3(BJ)": -16.3, "r²SCAN-D4": -18.1, "CCSD(T)": -17.7, "range": "2.4 kJ/mol, 14% of their mean size", "signs": "agree"}, "of_which_zero_point_kJ_mol": -0.8, "reaction_entropy_at_298_K_J_mol_K": -2.4, "ωB97M-V_reaction_free_energy_at_1_bar_kJ_mol": {"100 °C": -15.8, "200 °C": -16.2, "300 °C": -16.8, "400 °C": -17.4}, "paths": [{"whole_spin": "singlet", "tries": 248, "path": "The lowest found. A lower one may exist.", "stages": [{"saddle_between": "the reactants' complex and the products' complex, by descents on the potential, whose saddle is like this one", "imaginary_mode_cm-1": "689i", "enthalpy_over_the_free_reactants_at_298_K_kJ_mol": {"ωB97M-V": 268.0, "PW6B95-D3(BJ)": 266.5, "PBE0-D3(BJ)": 264.3, "r²SCAN-D4": 239.0, "range": "29.0 kJ/mol, 11% of their mean size", "signs": "agree"}, "of_which_zero_point_kJ_mol": -1.4, "entropy_at_298_K_J_mol_K": -185.9, "parting": ["H–O 1.01 Å, order 0.83", "C–O 2.11 Å, order 0.36"], "forming": ["H–O 1.50 Å, order 0.16", "C–O 2.09 Å, order 0.37"], "charge_on_the_first_reactants_atoms_e": 0.1, "structure_Å": "C 0.00 0.00 0.00; H -0.66 0.09 0.88; H 0.32 -1.05 -0.10; H -0.58 0.28 -0.89; C 1.20 0.92 0.15; H 1.78 0.66 1.05; H 0.87 1.97 0.25; O 2.09 0.79 -0.97; H 1.68 1.28 -1.75; C 3.35 2.45 -1.13; H 3.96 2.06 -1.93; H 3.56 2.06 -0.13; H 3.13 3.52 -1.16; O 1.75 2.58 -2.51; Si 0.66 3.72 -2.31; O 0.19 4.35 -3.74; Si 0.74 4.06 -5.26; H 0.01 4.97 -6.18; H 0.48 2.66 -5.66; H 2.20 4.34 -5.36; O -0.72 3.19 -1.57; Si -2.26 3.00 -2.11; H -3.00 2.23 -1.09; H -2.91 4.32 -2.31; H -2.27 2.25 -3.40; O 1.24 4.91 -1.35; Si 0.48 5.81 -0.20; H 0.31 5.01 1.05; H -0.85 6.27 -0.67; H 1.34 6.99 0.10"}], "lowest_complexes_found": [{"what": "the products' complex", "enthalpy_over_the_free_reactants_at_298_K_kJ_mol": {"ωB97M-V": -54.0, "PW6B95-D3(BJ)": -52.9, "PBE0-D3(BJ)": -53.4, "r²SCAN-D4": -55.6, "range": "2.7 kJ/mol, 5% of their mean size", "signs": "agree"}, "entropy_at_298_K_J_mol_K": -185.8, "parting": ["H–O 1.79 Å, order 0.06", "C–O 3.67 Å, order 0.00"], "forming": ["H–O 0.98 Å, order 0.90", "C–O 1.42 Å, order 0.91"], "charge_on_the_first_reactants_atoms_e": 0.17}, {"what": "the reactants' complex", "enthalpy_over_the_free_reactants_at_298_K_kJ_mol": {"ωB97M-V": -32.3, "PW6B95-D3(BJ)": -30.9, "PBE0-D3(BJ)": -28.3, "r²SCAN-D4": -30.1, "range": "4.0 kJ/mol, 13% of their mean size", "signs": "agree"}, "entropy_at_298_K_J_mol_K": -187.3, "parting": ["H–O 0.97 Å, order 0.94", "C–O 1.42 Å, order 0.87"], "forming": ["H–O 2.08 Å, order 0.03", "C–O 3.78 Å, order 0.00"], "charge_on_the_first_reactants_atoms_e": 0.11}]}], "rates": {"°C": [100, 200, 300, 400], "log10_rate_constant_cm3_per_molecule_and_s": {"ωB97M-V": [-53.5, -45.5, -40.2, -36.5], "PW6B95-D3(BJ)": [-53.3, -45.3, -40.1, -36.3], "PBE0-D3(BJ)": [-53.0, -45.1, -39.9, -36.2], "r²SCAN-D4": [-49.5, -42.3, -37.6, -34.2], "range": [4.0, 3.2, 2.6, 2.3]}, "ωB97M-V_log10_chance_per_collision": [-44.1, -36.1, -30.9, -27.1], "ωB97M-V_limited_at_300_°C_by": "a saddle", "ωB97M-V_tunnelling_factor_at_the_highest_saddle": [1.4, 1.2, 1.1, 1.1]}, "run_times": ["search over shapes, conformers and spins, with the learned potential OrbMol-v2, 4 runs (9 to 21 atoms): 17 to 102 s each on 4 vCPUs (AMD EPYC, Intel Xeon).", "ωB97X-D3(BJ) relaxations and vibrations, and single points in four functionals, in PySCF, 2 runs (9 to 12 atoms): 112 to 178 s each on 4 vCPUs (Intel Xeon).", "ωB97X-D3(BJ) relaxations and vibrations, and single points in four functionals, in PySCF, 2 runs (18 to 21 atoms): 841 to 1,387 s each on 16 vCPUs (AMD EPYC).", "search for a reaction's path, with the learned potential OrbMol-v2, 2 runs (30 atoms): 1,719 to 2,275 s each on 16 vCPUs (AMD EPYC).", "ωB97X-D3(BJ) saddle search and vibrations, and single points in four functionals, in PySCF (30 atoms): 2,707 s on 32 vCPUs (AMD EPYC).", "ωB97X-D3(BJ) relaxation of a complex, its vibrations, and single points in four functionals, in PySCF, 2 runs (30 atoms): 2,960 to 3,445 s each on 32 vCPUs (Intel Xeon).", "CCSD(T) in a triple-zeta basis, and MP2 in that and a quadruple-zeta one, in PySCF (9 atoms): 73 s on 4 vCPUs (Intel Xeon).", "CCSD(T) in a triple-zeta basis, and MP2 in that and a quadruple-zeta one, in PySCF, 2 runs (18 to 21 atoms): 2,773 to 4,379 s each on 32 vCPUs (AMD EPYC, Intel Xeon).", "CCSD(T) in a triple-zeta basis, and MP2 in that and a quadruple-zeta one, in PySCF (12 atoms): 235 s on 8 vCPUs (AMD EPYC)."]}